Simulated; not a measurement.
{"series": "Adsorption of the dimethylaminosilanes on Ru(0001), with a full layer of H in fcc hollows", "what_changes": "the number of amino groups", "about": "These values are gathered from the members' own records, and the series may have further members that aren't given here. A pair of members is compared in the methods that have both. The methods disagree on it if two put it in opposite orders, each by more than any stated margin, and it's otherwise too close to tell if one is within that margin. Signs are counted likewise. A percentage is null where the mean size is within the margin. Agreement between methods doesn't show that they're right.", "quantities": [{"quantity": "adsorption energy, in eV", "methods_and_checks": ["Plane-wave PAW DFT, with one adsorbate in a periodic slab's cell. A learned potential proposed the poses, r²SCAN+rVV10 relaxed the best, and the other functionals took its lowest structure, which they relaxed again on metals and left as it was elsewhere, so another form may be lower in them. Each value is for the lowest structure found in which the adsorbate stays whole, counted from the clean slab and the free adsorbate, and is negative for binding. A member that reacted in every start, or in effect in its lowest structure, is missing. Reactions weren't searched for and no barrier was calculated, so a member with no remark on a lower product may be only metastable too. Members can also differ in their cell, as each one's coverage shows, and unlike surfaces in their slab's thickness and in how fully they're ended."], "members": [{"member": "SiH4", "note": "1.0 per nm²; no bond to the surface; its class is unchecked against measurements", "r²SCAN+rVV10": -0.22, "rev-vdW-DF2": -0.19, "vdW-DF2": -0.19}, {"member": "SiH3(NMe2)", "note": "1.0 per nm²; Si bonded to the surface's Ru at 2.37 Å; its class is unchecked against measurements", "r²SCAN+rVV10": -0.68, "rev-vdW-DF2": -0.42, "vdW-DF2": 0.68}, {"member": "SiH2(NMe2)2", "note": "1.0 per nm²; no bond to the surface; its class is unchecked against measurements", "r²SCAN+rVV10": -0.64, "rev-vdW-DF2": -0.55, "vdW-DF2": -0.51}, {"member": "SiH(NMe2)3", "note": "1.0 per nm²; no bond to the surface; its class is unchecked against measurements", "r²SCAN+rVV10": -0.78, "rev-vdW-DF2": -0.66, "vdW-DF2": -0.6}], "agreement": {"margin": 0.05, "all methods": {"on_each_member's_sign": {"agree": 3, "disagree": 1}, "on_each_pair's_order": {"agree": 4, "disagree": 1, "too_close_to_tell": 1}}, "rev-vdW-DF2 against r²SCAN+rVV10": {"on_each_member's_sign": {"agree": 4, "disagree": 0}, "on_each_pair's_order": {"agree": 5, "disagree": 0, "too_close_to_tell": 1}, "mean_difference": 0.125, "mean_absolute_difference_as_percent_of_the_mean_size": 21.6, "mean_absolute_difference_in_changes_between_members_as_percent_of_their_mean_size": 41.9}, "vdW-DF2 against r²SCAN+rVV10": {"on_each_member's_sign": {"agree": 3, "disagree": 1}, "on_each_pair's_order": {"agree": 4, "disagree": 1, "too_close_to_tell": 1}, "mean_difference": 0.425, "mean_absolute_difference_as_percent_of_the_mean_size": 73.3, "mean_absolute_difference_in_changes_between_members_as_percent_of_their_mean_size": 234.9}}}]}